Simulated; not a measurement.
{"property": "binding of a point defect to a dislocation", "host": "Pt", "host_structure": "fcc", "dislocation": "1/2⟨110⟩ edge dislocation", "burgers_vector": "1/2⟨110⟩, 2.77 Å long", "line": "⟨112⟩", "glide_plane": "{111}", "defect": "Al in place of Pt", "series": ["Substitutes for Pt, and its vacancy, at the 1/2⟨110⟩ edge dislocation in Pt, by defect", "Al in place of Pt at the dislocations of Pt, by dislocation", "Substitutional Al at the 1/2⟨110⟩ edge dislocation in fcc elements, by host"], "definition": "The defect's energy in the perfect crystal less that at its best place found at the core, each over the same cell without it, so that a positive value means attraction. The defect is defined by the atoms added and removed, and may take any shape.", "cell": "A periodic cell of 744 atoms, 9.6 Å long along the line, has two straight dislocations of opposite sign. Each lies 25 Å from the nearest other, and the cell was strained to cancel its mean normal stresses across the line, which leaves shear stresses of up to 0.5 GPa. Like dislocations repeat every 43 Å on a glide plane, which makes a split or spread core narrower than a lone one. One dislocation takes the defect.", "method": "Plane-wave PAW DFT in our DFT code, at 0 K, with no vibrations or spin–orbit coupling. Every run has a cutoff of 330 eV (the middle of its fade, and below the program's default for many elements), with our DFT code's larger frozen core for Pt, and Gaussian smearing of 0.25 eV. PBEsol relaxed the structures, at its own lattice. The values in r²SCAN and RPBE are single points on those, scaled to each one's own volume. Each supercell's energy follows our DFT code's search for lower electronic states, magnetic ones included. The reference is a perfect supercell of 288 atoms with the same length along the line. Forces are under 0.02 eV/Å, with the atoms over 11 Å across the line from the defect held, on a 1×1×2 k-mesh that is shifted by a quarter step. Half-shifted meshes of 2×2×7 and 3×3×7 in the two cells, run from the same moments with no new search, change PBEsol's binding by -0.01 eV, which is added to each method's value. They also decide between places within 0.08 eV.", "search": "At the core the learned potential PET-MAD made 47 relaxations, from unlike sites and from random leaps. DFT relaxed 6 structures: the lowest of those and some sites picked for their strain or bonding. The perfect crystal was searched likewise, with 1 in DFT.", "known_errors": "This kind of calculation narrowly missed its check against measurements. r²SCAN gave 9 of 13 bindings within a factor of 1.5 (median error 18%), while H in Al, N in Fe, O in Ta and Ag in Al were 36 to 70% too weak. Differences between like cases had 13 of 16 signs right, but a median error of 53%, where 50% was allowed. That covers only the hosts Al, Fe, Ni, Cu, Ag, Ta and W. In a test with embedded-atom potentials, this cell bound a vacancy 16% more strongly in Al and 26% more strongly in Cu than a cell over twice as wide. In 5 DFT repeats, a line at least half as long again changed the binding by 0.015 eV (3%) on average. In 11 random cases, a search twice as wide and from another seed changed none by over 0.03 eV (3%). On nine bindings in Al, Cu, Mo and W, eight of them in smaller cells, r²SCAN in VASP differed by 0.012 eV (2%) on average, and by at most 0.035 eV (9%). On 27 in Al, Nb and Ta it differed by 0.029 eV (4%) on average, and most for Fe, whose moments differed too: by 0.12 eV (14%) in Ta, and by 0.23 eV in Nb, where our DFT code found no binding. In 58 tests of r²SCAN, PBEsol and RPBE on small cells, these settings gave forces within 0.5% of those at 600 eV with the default cores.", "binding_energy_eV": {"PBEsol": 0.06, "r²SCAN": 0.02, "RPBE": 0.04}, "agreement": "At least one is within 0.03 eV of zero, so the sign is unsure. They span 0.04 eV, or 100% of their mean size.", "by_place": {"about": "PBEsol's binding at each unlike place that it relaxed, on the relaxations' mesh, plus the finer meshes' change of the best place's binding. So the other rows can be 0.1 eV off.", "columns": ["x from the core's middle (Å)", "y", "the clean site's volume (% over the crystal's)", "nearest atoms", "binding (eV)"], "rows": [[-0.5, 1.3, 8.3, "11 Pt at 2.51–3.13 Å", 0.06], [-0.4, -1.0, -1.0, "12 Pt at 2.52–3.07 Å", 0.01], [7.8, -12.2, -0.1, "12 Pt at 2.72–2.75 Å", -0.01, "between the dislocations"], [-3.1, -1.0, -1.6, "11 Pt at 2.53–2.83 Å", -0.03], [3.5, -1.0, -1.5, "11 Pt at 2.54–2.81 Å", -0.05], [-4.5, -3.2, -1.2, "12 Pt at 2.63–2.78 Å", -0.05]]}, "structures_in_PBEsol": {"about": "Of the main states. Atoms are given in Å from the guest, with z along the line, and at the core y normal to {111}. The crystal's nearest neighbours are 2.77 Å apart. A Löwdin charge depends on its basis, and suits only a comparison of the two places.", "clean_core": {"atoms_unlike_the_crystal's_by_common_neighbour_analysis_in_4.80_ang_of_line": {"hcp": 6, "other": 8}}, "at_the_core": {"ang_from_the_core's_middle": 1.4, "side": "away from the extra half-plane (stretched)", "clean_site's_Voronoi_volume_percent_over_the_crystal's": 8.3, "nearest_atoms": "11 Pt at 2.51–3.13 Å", "ang_off_its_site": 0.07, "host_atoms_that_moved_over_0.3_bonds": 0, "Lowdin_charge_e": -0.44, "moment_added_to_the_cell_muB": 0.0, "atoms": ["Al 0.00 0.00 0.00", "Pt 0.03 -2.06 -1.44", "Pt 1.46 2.05 0.54", "Pt -1.48 2.06 0.51", "Pt -0.01 2.01 -1.84", "Pt -1.27 -2.25 0.97", "Pt -1.56 0.01 2.29", "Pt 1.49 0.00 2.34", "Pt 1.34 -2.25 0.95", "Pt 1.64 -0.01 -2.54", "Pt -1.67 0.00 -2.57", "Pt 3.13 0.01 -0.20", "Pt -3.18 0.04 -0.25", "Pt -0.02 2.13 3.00", "Pt -2.57 -2.31 -1.37", "Pt 2.64 -2.33 -1.40", "Pt 0.04 -2.29 3.35"]}, "in_the_perfect_crystal": {"nearest_atoms": "12 Pt at 2.73–2.74 Å", "ang_off_its_site": 0.0, "host_atoms_that_moved_over_0.3_bonds": 0, "Lowdin_charge_e": -0.49, "moment_added_to_the_cell_muB": 0.0, "atoms": ["Al 0.00 0.00 0.00", "Pt 2.73 0.00 0.00", "Pt 0.00 -2.23 1.57", "Pt -1.37 -2.22 -0.79", "Pt 1.36 -2.23 -0.79", "Pt -1.37 0.00 2.36", "Pt 1.37 0.00 2.37", "Pt -2.73 0.00 0.00", "Pt 0.00 2.23 -1.58", "Pt 1.36 2.23 0.79", "Pt -1.37 2.23 0.79", "Pt 1.36 0.00 -2.37", "Pt -1.37 0.00 -2.37", "Pt 2.77 -2.26 1.60", "Pt -2.78 -2.26 1.60", "Pt 2.77 2.27 -1.61", "Pt -2.78 2.27 -1.61", "Pt 0.00 2.26 3.21", "Pt 0.00 -2.26 -3.22"]}}, "run_times": ["PBEsol relaxation of the host alone in the dipole's cell, with a search for lower electronic states, in our DFT code (744 atoms): 290 s on one H100.", "a search of a defect's sites and shapes, with the learned potential PET-MAD, 2 runs (288 to 744 atoms): 162 to 359 s each on 16 vCPUs (AMD EPYC 9755).", "PBEsol relaxation of the defect in the dipole's cell, with a search for lower electronic states, in our DFT code, 6 runs (744 atoms): 229 to 249 s each on one H100.", "PBEsol single point of the host alone in the dipole's cell, on a finer mesh, in our DFT code (744 atoms): 273 s on one H100.", "PBEsol single point of the defect in the dipole's cell, on a finer mesh, in our DFT code, 2 runs (744 atoms): 162 to 165 s each on one H100.", "r²SCAN single point of the defect in the dipole's cell, with a search for lower electronic states, in our DFT code (744 atoms): 396 s on one H100.", "r²SCAN single point of the host alone in the dipole's cell, with a search for lower electronic states, in our DFT code (744 atoms): 395 s on one H100.", "RPBE single point of the defect in the dipole's cell, with a search for lower electronic states, in our DFT code (744 atoms): 212 s on one H100.", "RPBE single point of the host alone in the dipole's cell, with a search for lower electronic states, in our DFT code (744 atoms): 213 s on one H100.", "PBEsol relaxation of the host alone in the perfect supercell, with a search for lower electronic states, in our DFT code (288 atoms): 32 s on one H100.", "PBEsol relaxation of the defect in the perfect supercell, with a search for lower electronic states, in our DFT code (288 atoms): 35 s on one H100.", "PBEsol single point of the host alone in the perfect supercell, on a finer mesh, in our DFT code (288 atoms): 36 s on one H100.", "PBEsol single point of the defect in the perfect supercell, on a finer mesh, in our DFT code (288 atoms): 32 s on one H100.", "r²SCAN single point of the defect in the perfect supercell, with a search for lower electronic states, in our DFT code (288 atoms): 64 s on one H100.", "r²SCAN single point of the host alone in the perfect supercell, with a search for lower electronic states, in our DFT code (288 atoms): 52 s on one H100.", "RPBE single point of the defect in the perfect supercell, with a search for lower electronic states, in our DFT code (288 atoms): 29 s on one H100.", "RPBE single point of the host alone in the perfect supercell, with a search for lower electronic states, in our DFT code (288 atoms): 32 s on one H100."]}